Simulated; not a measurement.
{"formula": "Nb3Ru3Ge2Si", "space_group": "P31m", "property": "orbital make-up of the electronic states", "method": {"name": "r²SCAN, with Löwdin's projections of the states", "program": "our DFT code", "known_error": "In our tests on 61 crystals, our DFT code and VASP agreed within 0.05 eV on a centre and 1 point on a share nine times in ten, but another choice of orbitals often changes a share by 10 to 60% of itself, and typically moves a centre by 0.1 eV, or by 0.3 for an early metal's d and 0.7 for a metal's p."}, "notes": ["Our DFT code projects the states on free atoms' orbitals, made orthogonal by Löwdin's method, and our own script averages over energy, so counts and shares are approximate.", "A shell's centre is the mean energy of the middle 80% of its filled states, over all its element's atoms, and its marks are the means around their 10% and 90% points. Its count includes its share of the bonds, so a formally empty shell has one too.", "Energies are from the Fermi level, and states are counted down to −12 eV, or −17 for Nb 4d, Ge 4s, Ge 4p and Si 3p. A shell may have gaps between its marks, so its centre is a mean and needn't be a level. Weight in a distant band can pull a mark far out, and the centre too.", "Densities of states are of both spins, and are converged to about 5%, except beside narrow peaks and in dips. Those at the Fermi level are averaged over about 0.1 eV, so beside a steep edge they take in its tail.", "The rest of the states lies in shells that aren't named, such as most elements' outer s, or in no orbital, as between the atoms. Most metals' empty p shells aren't projected on, so their neighbours' counts and shares take in part of that weight."], "structure": {"cell": {"a": 6.494, "c": 3.737}, "sites": [["Nb", "3c", 0.4137, 0, 0], ["Ru", "3c", 0.7579, 0, 0.4468], ["Ge", "2b", "1/3", "2/3", 0.5026], ["Si", "1a", 0, 0, 0.9448]], "relaxed_in": "r²SCAN", "starting_structure": "a guess, made by putting other elements into another crystal's structure, and relaxing or resizing it with learned potentials"}, "values": {"filled_shells": {"Nb 4d": {"electrons_per_atom": 4.2, "centre_eV": -2.85, "lower_mark_eV": -6.4, "upper_mark_eV": -0.5}, "Ru 4d": {"electrons_per_atom": 7.4, "centre_eV": -2.95, "lower_mark_eV": -5.5, "upper_mark_eV": -0.9}, "Ge 4s": {"electrons_per_atom": 1.2, "centre_eV": -9.97, "lower_mark_eV": -10.8, "upper_mark_eV": -6.5}, "Ge 4p": {"electrons_per_atom": 2.9, "centre_eV": -3.99, "lower_mark_eV": -5.9, "upper_mark_eV": -1.6}, "Si 3p": {"electrons_per_atom": 2.7, "centre_eV": -4.33, "lower_mark_eV": -6.1, "upper_mark_eV": -1.4}}, "states_at_the_fermi_level_per_eV_per_atom": 0.62, "mean_states_per_eV_per_atom_in_ranges_from_the_fermi_level": {"−1.5 to 0 eV": 0.65, "−0.3 to 0 eV": 0.65, "0 to 0.3 eV": 0.43, "0 to 1.5 eV": 0.79}, "shares_at_the_fermi_level_percent": {"Nb 4d": 51, "Ru 4d": 39, "Ge 4p": 3, "Si 3p": 3, "the rest": 3}, "states_at_the_fermi_level_per_eV_per_atom_of_its_element": {"Nb 4d": 0.94, "Ru 4d": 0.72, "Ge 4s": 0.01, "Ge 4p": 0.089, "Si 3p": 0.16}}, "ground_state": {"method": "r²SCAN", "program": "our DFT code", "energy_above_hull_meV_per_atom": 0, "magnetic_order": "none"}, "notes_on_the_results": {"notes": ["Within 1.5 eV of the Fermi level the density of states, per eV and atom and averaged over about 0.1 eV, is highest (1.29) at −1.40 eV. Within 1.5 eV of the Fermi level it is lowest (0.28) at −0.95 eV."]}, "run_times": {"this_property": ["Our DFT code, r²SCAN single point with density of states (9 atoms, 490 k-points, 2,592-point k-mesh for the density of states): 34 s on 16 vCPUs (AMD EPYC)."]}}